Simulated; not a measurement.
{"formula": "Cs8O3Cl2", "space_group": "C2/m", "property": "band gap", "method": {"name": "HSE06, without phonons or spin–orbit coupling, but for the values that name the coupling", "program": "dft", "known_error": "In our tests on 150 semiconductors to which it gave 1 to 4 eV, HSE06 missed the measured gap by 0.3 eV on average, and was up to about 1 eV too narrow in ionic ones."}, "notes": ["Coordinates of k are in the reciprocal axes of the conventional cell."], "structure": {"cell": {"a": 16.107, "b": 8.472, "c": 7.536, "beta": 107.31}, "sites": [["Cs", "4i", 0.1003, 0, 0.401], ["Cs", "4i", 0.3814, 0, 0.5043], ["Cs", "8j", 0.0985, 0.2253, 0.8847], ["O", "2a", 0, 0, 0], ["O", "4h", 0, 0.2604, 0.5], ["Cl", "4i", 0.2702, 0, 0.8295]], "relaxed_in": "r²SCAN+rVV10", "starting_structure": "a guess, made by putting other elements into a known structure and scaling its cell"}, "values": {"band_gap_eV": 2.25, "gap_type": "indirect", "valence_top_at": "zone-boundary point k = (0.5, 0.5, 0)", "conduction_bottom_at": "Γ", "least_direct_gap_eV": 2.29, "least_direct_gap_at": "Γ", "band_gap_with_spin_orbit_eV": 2.24}, "ground_state": {"method": "r²SCAN+rVV10", "program": "dft", "energy_above_hull_meV_per_atom": 47, "band_gap_eV": 1.36, "magnetic_order": "none"}, "notes_on_the_results": {"notes": ["The gap with spin–orbit coupling is HSE06's, less the 0.01 eV that the coupling takes from the gap in r²SCAN on this structure."]}, "run_times": {"this_property": ["HSE06 single point with band energies (13 atoms, 48 k-points, bands at 3 k-points): 33 s on 32 vCPUs (Intel Xeon).", "r²SCAN single point, 2 runs (13 atoms): 8 s (24 k-points) and 27 s (84 k-points) on 4 vCPUs (Intel Xeon).", "r²SCAN single point with band energies (13 atoms, 24 k-points, bands at 65 k-points): 6 s on 16 vCPUs (AMD EPYC).", "r²SCAN single point with band energies, 2 runs (13 atoms, 24 k-points): 23 s (bands at 15 k-points) and 34 s (bands at 19 k-points) on 4 vCPUs (Intel Xeon).", "r²SCAN+SOC single point with band energies (13 atoms, 24 k-points, with a search for the band edges over many further k-points): 31 s on 16 vCPUs (Intel Xeon).", "Together these used 34 vCPU-minutes.", "Of these, the runs added for a study of the band edges with spin–orbit coupling (methods run: r²SCAN, r²SCAN+SOC) used 16 vCPU-minutes.", "A calculation may also rest on runs that weren't added for it."]}}